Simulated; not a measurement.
{"subject": "Segregation of Nb to the Σ3 (112)[1-10] symmetric tilt boundary of Rh (fcc)", "series": ["Guests at the Σ3 (112)[1-10] symmetric tilt boundary of Rh (fcc), in which the guest changes", "Nb at the grain boundaries of Rh (fcc), in which the boundary changes", "Nb at the Σ3 (112)[1-10] symmetric tilt boundary of fcc metals, in which the host changes"], "method": "Plane-wave PAW r²SCAN, at a cutoff of 450 eV, with no spin–orbit coupling, zero-point energy or entropy. The periodic cell has 128 sites and one guest for every 0.71 nm² of the boundary, 8.5 Å from its images. Its size is fixed, and its second boundary, whose atoms are held, is 12.6 Å away. The learned potential PET-MAD proposed forms at the boundary from 20 starts. r²SCAN relaxed 6 of those forms, mostly the likeliest to be lowest. The perfect crystal, in a cell of 108 sites, was searched likewise. The starts had the guest both on sites and in holes, and an atom that it replaces goes to the perfect crystal. One of the forms at the boundary was started instead from Ta's lowest there. A guest beside a vacancy wasn't tried, and a large one may lie lower there. Relaxations ran to 0.015 eV/Å, looser than the program's default, on 5 k-points with a Gaussian smearing of 0.25 eV. Each energy is a single point on 33 k-points, at a smearing of 0.15 eV, with a search for lower electronic states, extrapolated to no smearing. In those the program solves a few k-points and interpolates to the rest, which isn't its default, and the search's trials take a coarser mesh. The other cells' meshes are about as dense. The other methods are such single points on r²SCAN's lowest structures, scaled to their own volume of Rh: PBEsol (360 eV, lengths × 0.9943) and RPBE (360 eV, lengths × 1.0142). Neighbours are an element's atoms up to 1.25 times as far as its nearest. A segregation energy is a form's energy less that of the guest's lowest form in the perfect crystal, so a negative one means that the boundary binds it. Whether the guest would dissolve or precipitate isn't tested.", "known_errors": "In our tests on 14 cases in metals, twice the area moved the lowest segregation energy by 0.04 eV on average (6% of the mean size, and at most 0.20 eV), and the change in the work of separation by 0.05 eV on average (5% of the mean size, and at most 0.39 eV). Harder searches on other potentials found a form over 0.05 eV lower, in the bulk or at the boundary, in none of 40 random cases, and on the faces in 1 of 40.", "lab_check": "This sort missed its lab check, of segregation energies in metals. Differences between guests' enthalpies in one metal were off by 0.43 eV, or 139% of their measured size. The median of three of our higher-energy boundaries stood for a polycrystal. Ours is the lowest site's energy at 0 K, while a measurement is made hot, and averages over many sites.", "clean_boundary": {"method": "r²SCAN", "crystal": "fcc", "sigma": 3, "disorientation_deg": 60.0, "energy_J_m2": 0.969, "excess_volume_A": 0.21, "work_of_separation_J_m2": 4.25, "roomiest_hole_radius_A": 2.03, "roomiest_hole_radius_in_the_bulk_A": 1.9, "repeat_in_coincidence_cells": 1, "found_by": "A search of 2,551 trials on interatomic potentials, ranked by the learned PET-MAD, varied the grains' slide, the boundary's number of atoms and its repeat, at the crystal's composition. r²SCAN relaxed the lowest candidates, and this is the lowest of those that ended soundly, or the simplest that ties with it."}, "in_the_perfect_crystal": [{"form": "in place of Rh", "r²SCAN": {"site_without_the_guest": {"neighbours": "12 Rh at a mean 2.69 Å", "Voronoi_volume_A3": 13.7}, "guest_to_neighbours_A": {"Rh": [2.69, 2.69, 2.69, 2.69, 2.69, 2.69, 2.69, 2.69, 2.69, 2.69, 2.69, 2.69]}, "guest_Voronoi_volume_A3": 13.8, "largest_move_of_the_host_A": 0.03, "guest_Bader_charge_e": 1.52}}], "at_the_boundary": [{"form": "in place of Rh, 4.3 Å from the plane", "such_places_per_nm2": 11.31, "r²SCAN": {"site_without_the_guest": {"neighbours": "12 Rh at a mean 2.69 Å", "Voronoi_volume_A3": 13.8}, "guest_to_neighbours_A": {"Rh": [2.64, 2.65, 2.65, 2.68, 2.68, 2.7, 2.7, 2.72, 2.72, 2.74, 2.74, 2.76]}, "guest_Voronoi_volume_A3": 13.9, "largest_move_of_the_host_A": 0.04, "guest_Bader_charge_e": 1.52, "segregation_energy_eV": -0.11}}, {"form": "in place of Rh, 2.0 Å from the plane (the roomiest site)", "such_places_per_nm2": 11.31, "r²SCAN": {"site_without_the_guest": {"neighbours": "11 Rh at a mean 2.70 Å", "Voronoi_volume_A3": 14.8}, "guest_to_neighbours_A": {"Rh": [2.61, 2.68, 2.68, 2.69, 2.69, 2.69, 2.72, 2.72, 2.83, 2.83, 2.92]}, "guest_Voronoi_volume_A3": 15.2, "largest_move_of_the_host_A": 0.12, "guest_Bader_charge_e": 1.51, "segregation_energy_eV": 0.08}}, {"form": "in place of Rh, 3.6 Å from the plane", "such_places_per_nm2": 11.31, "r²SCAN": {"site_without_the_guest": {"neighbours": "12 Rh at a mean 2.69 Å", "Voronoi_volume_A3": 13.7}, "guest_to_neighbours_A": {"Rh": [2.66, 2.66, 2.66, 2.66, 2.69, 2.69, 2.69, 2.69, 2.7, 2.72, 2.72, 2.75]}, "guest_Voronoi_volume_A3": 13.8, "largest_move_of_the_host_A": 0.06, "guest_Bader_charge_e": 1.51, "segregation_energy_eV": 0.1}}, {"form": "in place of Rh, 1.4 Å from the plane", "such_places_per_nm2": 11.31, "r²SCAN": {"site_without_the_guest": {"neighbours": "11 Rh at a mean 2.65 Å", "Voronoi_volume_A3": 13.8}, "guest_to_neighbours_A": {"Rh": [2.58, 2.58, 2.63, 2.63, 2.66, 2.7, 2.7, 2.7, 2.7, 2.74, 2.74]}, "guest_Voronoi_volume_A3": 14.1, "largest_move_of_the_host_A": 0.08, "guest_Bader_charge_e": 1.49, "segregation_energy_eV": 0.1}}, {"form": "in place of Rh, 2.8 Å from the plane (the tightest site)", "such_places_per_nm2": 11.31, "r²SCAN": {"site_without_the_guest": {"neighbours": "12 Rh at a mean 2.68 Å", "Voronoi_volume_A3": 13.6}, "guest_to_neighbours_A": {"Rh": [2.64, 2.65, 2.65, 2.67, 2.67, 2.67, 2.69, 2.69, 2.73, 2.73, 2.73, 2.73]}, "guest_Voronoi_volume_A3": 13.7, "largest_move_of_the_host_A": 0.06, "guest_Bader_charge_e": 1.5, "segregation_energy_eV": 0.11}}, {"form": "in place of Rh, 0.5 Å from the plane", "such_places_per_nm2": 11.31, "r²SCAN": {"site_without_the_guest": {"neighbours": "10 Rh at a mean 2.65 Å", "Voronoi_volume_A3": 14.6}, "guest_to_neighbours_A": {"Rh": [2.59, 2.59, 2.65, 2.65, 2.68, 2.69, 2.69, 2.7, 2.7, 2.72]}, "guest_Voronoi_volume_A3": 14.8, "largest_move_of_the_host_A": 0.05, "guest_Bader_charge_e": 1.49, "segregation_energy_eV": 0.15}}], "lowest_form": {"segregation_energy_eV": {"r²SCAN": -0.11, "PBEsol": -0.12, "RPBE": -0.1}, "agreement": "The methods agree on the sign. In r²SCAN, PBEsol and RPBE the boundary binds the guest. They span 0.02 eV, or 17% of the largest."}, "cohesion": {"method": "The cell is parted at the weakest cut that was found for the clean boundary (others may be as weak) by 13 Å of vacuum, with a dipole correction, and relaxed. The change in the work of separation is the guest's energy on the faces less that in its lowest form at the boundary (Rice and Wang's measure), so a positive one strengthens it and a negative one embrittles it. This is ideal brittle parting, with no plasticity, and it matters only as far as the guest gathers there. r²SCAN relaxed 3 of the potential's forms on the faces.", "lab_check": "This sort passed its lab check, of the sign of a guest's effect on cohesion in metals. Most of those measurements are loose, and the size of the change is unchecked.", "with_the_guest_in_its_lowest_form_on_or_just_under_either_face": {"form": "in place of Rh, 2.1 Å beneath the outermost plane of a face", "r²SCAN": {"site_without_the_guest": {"neighbours": "12 Rh at a mean 2.67 Å", "Voronoi_volume_A3": 13.5}, "guest_to_neighbours_A": {"Rh": [2.56, 2.56, 2.64, 2.67, 2.67, 2.7, 2.7, 2.71, 2.74, 2.74, 2.74, 2.74]}, "guest_Voronoi_volume_A3": 13.6, "largest_move_of_the_host_A": 0.07, "guest_Bader_charge_e": 1.55, "change_in_work_function_eV": -0.06, "segregation_energy_eV": -0.27}, "change_in_work_of_separation_eV_per_guest": {"r²SCAN": -0.15, "PBEsol": -0.15, "RPBE": -0.16}, "at_this_coverage": {"r²SCAN": {"J_m2": -0.03, "percent_of_the_clean_work": -0.8}}, "agreement": "The methods agree on the sign. In r²SCAN, PBEsol and RPBE it lowers the work of separation of the boundary. They span 0.01 eV, or 6% of the largest."}, "with_the_guest_left_where_that_cut_finds_it": "That cut misses the guest, which stays 3.6 Å under a face."}, "structure": {"about": "The lowest form at the boundary, relaxed in r²SCAN, in Å, from the guest outwards. The boundary is normal to z.", "cell": [[5.375, 6.583, 0.0], [-5.375, 6.583, 0.0], [0.0, 0.0, 25.238]], "atoms": "Nb 0.00 0.00 0.00; Rh 0.00 2.20 1.47; Rh 1.35 -2.19 0.63; Rh -1.35 -2.19 0.63; Rh -2.68 0.01 -0.06; Rh 2.68 0.01 -0.06; Rh 1.37 0.04 2.33; Rh -1.37 0.04 2.33; Rh 1.34 2.20 -0.86; Rh -1.34 2.20 -0.86; Rh 1.34 0.01 -2.39; Rh -1.34 0.01 -2.39; Rh 0.00 -2.19 -1.68; Rh 0.00 -2.18 2.93; Rh 2.67 2.17 1.48; Rh -2.68 2.17 1.48; Rh -2.67 -2.17 -1.68; Rh 2.67 -2.17 -1.68; Rh 0.00 2.19 -3.18; Rh 2.69 -2.20 2.94; Rh -2.69 -2.20 2.94; Rh 1.34 2.28 3.76; Rh -1.34 2.27 3.76; Rh 0.00 -4.38 1.46; Rh -1.34 4.40 0.64; Rh 1.34 4.41 0.64; Rh 4.04 0.03 2.32; Rh -4.04 0.03 2.32; Rh 1.34 -4.38 -0.87; Rh -1.35 -4.38 -0.87; Rh 4.03 0.01 -2.39; Rh -4.03 0.01 -2.39; Rh 0.00 -0.01 -4.70; Rh 0.00 4.39 -1.67; Rh -2.69 2.20 -3.19; Rh 2.69 2.20 -3.19; Rh 1.34 -2.19 -4.01; Rh -1.34 -2.19 -4.01; Rh 1.34 -1.05 4.83; Rh -1.34 -1.05 4.83; Rh 0.00 4.41 2.95; Rh -2.70 0.00 -4.72; Rh 2.70 0.00 -4.72; Rh 0.00 -4.41 -3.20; Rh 0.00 1.08 5.62; Rh 1.34 -4.32 3.75; Rh -1.35 -4.32 3.75; Rh 1.35 4.39 -4.00; Rh -1.35 4.39 -4.00; Rh -1.34 2.20 -5.52; Rh 1.34 2.20 -5.52; Rh 2.69 1.09 5.62; Rh -2.69 1.09 5.62; Rh 4.03 -1.04 4.82; Rh -4.03 -1.04 4.82; Rh 0.00 -6.57 -0.05; Rh 0.00 -2.22 -6.37; Rh -1.34 0.01 -7.00; Rh 1.34 0.01 -7.00; Rh -1.34 -4.38 -5.53; Rh 1.34 -4.38 -5.53; Rh 0.00 -1.10 7.11; Rh 1.34 -3.28 6.26; Rh -1.35 -3.28 6.26; Rh -1.34 3.31 6.26; Rh 1.34 3.31 6.26; Rh -2.69 -2.22 -6.37; Rh 2.69 -2.22 -6.37; Rh 2.69 -1.10 7.10; Rh -2.69 -1.10 7.10; Rh 0.00 4.37 -6.37; Rh 0.00 -5.49 5.62; Rh -4.03 0.01 -7.00; Rh 4.03 0.01 -7.00; Rh 0.00 6.57 -4.70; Rh 0.00 2.13 -7.81; Rh 1.34 1.11 7.92; Rh -1.34 1.11 7.92; Rh -2.69 2.13 -7.81; Rh 2.69 2.13 -7.81; Rh 0.00 -1.16 -8.87; Rh 4.03 1.10 7.92; Rh -4.03 1.10 7.92; Rh 0.00 5.48 7.10; Rh 0.00 -4.45 -7.81; Rh 0.00 3.29 8.62; Rh 0.00 -3.29 8.62; Rh -2.69 -1.16 -8.87; Rh 2.69 -1.16 -8.87; Rh 1.34 -1.10 9.43; Rh -1.34 -1.10 9.43; Rh 2.69 -3.29 8.62; Rh 2.69 3.29 8.62; Rh 0.00 1.09 10.23; Rh 4.03 -1.10 9.43; Rh -4.03 -1.10 9.43; Rh -1.34 -3.29 -9.69; Rh 1.34 -3.29 -9.69; Rh -1.34 3.30 -9.69; Rh 1.34 3.30 -9.69; Rh 0.00 1.07 -10.31; Rh 0.00 5.42 -8.87; Rh -2.69 1.09 10.23; Rh 2.69 1.09 10.23; Rh -2.69 1.07 -10.31; Rh 2.69 1.07 -10.31; Rh -1.34 -1.10 -11.16; Rh 1.34 -1.10 -11.16; Rh 1.34 -3.29 10.95; Rh -1.34 -3.29 10.95; Rh 1.34 3.29 10.95; Rh -1.34 3.29 10.95; Rh 0.00 -5.49 10.23; Rh 0.00 -5.51 -10.31; Rh 0.00 -1.10 11.75; Rh -4.03 -1.10 -11.15; Rh 4.03 -1.10 -11.16; Rh 2.69 -1.10 11.75; Rh -2.69 -1.10 11.75; Rh 0.00 3.28 -11.98; Rh 0.00 -3.30 -11.98; Rh 1.34 1.09 12.56; Rh -1.34 1.09 12.56; Rh -2.69 3.28 -11.98; Rh 2.69 3.28 -11.98; Rh 0.00 5.49 11.75; Rh -4.03 1.09 12.56; Rh 4.03 1.09 12.56"}, "run_times": ["relaxations with the learned potential PET-MAD, which propose the guest's sites, 3 runs (108 to 128 atoms): 122 to 192 s each on 16 vCPUs (AMD EPYC).", "r²SCAN relaxation, 12 runs (108 to 128 atoms): 100 to 494 s each on 8 vCPUs (AMD EPYC, AMD EPYC 9755, Intel Xeon).", "r²SCAN single point, with a search for lower electronic states, in the DFT code, 2 runs (108 to 128 atoms): 33 to 144 s each on one H200.", "r²SCAN single point, with a search for lower electronic states, in the DFT code, 8 runs (108 to 128 atoms): 398 to 4,283 s each on 16 vCPUs (AMD EPYC, Intel Xeon, Intel Xeon 6975P-C).", "PBEsol stresses of the perfect crystal, for its lattice, in the DFT code (1 atoms): 6 s on 16 vCPUs (AMD EPYC).", "PBEsol single point, with a search for lower electronic states, in the DFT code, 2 runs (108 atoms): 144 to 368 s each on 8 vCPUs (AMD EPYC, Intel Xeon).", "RPBE stresses of the perfect crystal, for its lattice, in the DFT code (1 atoms): 5 s on 16 vCPUs (AMD EPYC).", "RPBE single point, with a search for lower electronic states, in the DFT code, 2 runs (108 atoms): 247 to 354 s each on 8 vCPUs (AMD EPYC).", "r²SCAN single point, with a search for lower electronic states, in the DFT code, 2 runs (128 atoms): 52 to 171 s each on one H100.", "PBEsol single point, with a search for lower electronic states, in the DFT code, 3 runs (128 atoms): 29 to 36 s each on one H100.", "PBEsol single point, with a search for lower electronic states, in the DFT code (128 atoms): 25 s on one H200.", "RPBE single point, with a search for lower electronic states, in the DFT code, 3 runs (128 atoms): 31 to 37 s each on one H100.", "RPBE single point, with a search for lower electronic states, in the DFT code (128 atoms): 21 s on one H200.", "r²SCAN relaxation, 3 runs (128 atoms): 266 to 321 s each on 16 vCPUs (AMD EPYC, Intel Xeon).", "r²SCAN relaxation, 2 runs (128 atoms): 16 to 21 s each on one H100.", "PBEsol single point, with a search for lower electronic states, in the DFT code (128 atoms): 897 s on 16 vCPUs (AMD EPYC).", "RPBE single point, with a search for lower electronic states, in the DFT code (128 atoms): 710 s on 16 vCPUs (Intel Xeon)."]}